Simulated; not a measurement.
{"formula": "Y2MgPtO6", "space_group": "P2_1/c", "property": "elastic stiffness", "method": {"name": "r²SCAN, from the stresses under strains of about 1% with the atoms relaxed, at 0 K", "program": "dft", "known_error": "In our tests of r²SCAN on semiconductors and insulators without moments, the bulk modulus was typically 6% from the measured one (167 crystals), and the shear modulus 4%, mostly too high (57)."}, "notes": ["The constants are the independent ones, in Voigt's notation, with x along a and y in the plane of a and b.", "The first three moduli are a polycrystal's, as Hill's means of Reuss's and Voigt's bounds, and they give the sound speeds and the Debye temperature. The hydrostatic bulk modulus is a single crystal's, in the limit of zero pressure. The minimum conductivity is Cahill's estimate of what vibrations alone would carry in the same solid fully disordered, at high temperature, and isn't the crystal's.", "An elastically stable crystal can still have unstable vibrations.", "The values leave out spin–orbit coupling.", "The remaining notes are on the crystal's structure and ground state.", "In our tests on compounds of Rh, Ir, Pd, Pt or Au with oxygen or a halogen, the gap in r²SCAN was typically 30 to 50% narrower than HSE06's, which may itself be too wide."], "values": {"bulk_modulus_GPa": 180, "shear_modulus_GPa": 79.2, "young_modulus_GPa": 207, "poisson_ratio": 0.31, "elastically_stable": true, "elastic_constants_GPa": {"C11": 265, "C12": 151, "C13": 111, "C22": 309, "C23": 132, "C33": 268, "C44": 93.8, "C55": 63.4, "C66": 100, "C15": -6.9, "C25": -8.1, "C35": 17.5, "C46": -4.2}, "density_g_per_cm3": 7.13, "hydrostatic_bulk_modulus_GPa": 178, "bulk_modulus_bounds_GPa": [178, 181], "shear_modulus_bounds_GPa": [77.0, 81.3], "universal_anisotropy_index": 0.29, "bulk_over_shear_modulus": 2.27, "young_moduli_along_x_y_z_GPa": [180, 199, 193], "linear_compressibilities_along_x_y_z_per_TPa": [2.13, 1.22, 2.27], "longitudinal_sound_speed_km_per_s": 6.33, "transverse_sound_speed_km_per_s": 3.33, "mean_sound_speed_km_per_s": 3.73, "debye_temperature_K": 492, "minimum_lattice_thermal_conductivity_W_per_m_K": 1.4}, "structure": {"cell": {"a": 5.308, "b": 5.665, "c": 9.271, "beta": 124.46}, "sites": [["Y", "4e", 0.271, 0.0727, 0.7496], ["Mg", "2a", 0, 0, 0], ["Pt", "2d", 0.5, 0, 0.5], ["O", "4e", 0.1326, 0.0463, 0.2525], ["O", "4e", 0.2491, 0.6936, 0.0591], ["O", "4e", 0.3749, 0.1969, 0.06]], "relaxed_in": "r²SCAN", "starting_structure": "a guess, made by putting other elements into another crystal's structure, and relaxing or resizing it with learned potentials"}, "ground_state": {"method": "r²SCAN", "program": "dft", "energy_above_hull_meV_per_atom": 20, "magnetic_order": "none"}, "run_times": {"this_property": ["r²SCAN relaxation in a fixed cell for the elastic constants, 9 runs (20 atoms, 90 k-points): from 8 s (1 step) to 21 s (4 steps) on 16 vCPUs (AMD EPYC), summing to 2.3 min."]}}